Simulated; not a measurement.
{"formula": "Y3Ni4In4", "space_group": "Immm", "property": "plasma frequency and Fermi velocity", "method": {"name": "r²SCAN", "program": "The DFT code and BoltzTraP2 26.3.1", "known_error": "In our tests on 28 metals, its plasma frequencies missed the measured ones by 13% in the median and were mostly too high, most of all in the magnets Fe and FeSn, at 1.7 and 2.6 times the measured."}, "notes": ["BoltzTraP2 interpolated the bands from 3306 irreducible k-points. The sums over the Fermi surface are at 300 K, without spin–orbit coupling. The plasma frequency is Drude's, unscreened. All electrons are taken to have one mean free path λ, which isn't calculated. Correlations that make electrons heavier are left out."], "values": {"plasma_frequency_eV": 3.61, "rms_fermi_velocity_1e5_m_per_s": 3.78, "resistivity_times_mean_free_path_1e-16_ohm_m2": 15.7, "lowest_plasma_frequency_eV": 2.78, "highest_plasma_frequency_eV": 4.67, "resistivity_times_mean_free_path_along_best_axis_1e-16_ohm_m2": 9.48, "resistivity_times_mean_free_path_along_worst_axis_1e-16_ohm_m2": 25.1}, "structure": {"cell": {"a": 3.885, "b": 7.72, "c": 14.409}, "sites": [["Y", "2a", 0, 0, 0], ["Y", "4j", 0.5, 0, 0.3841], ["Ni", "4h", 0, 0.1788, 0.5], ["Ni", "4i", 0, 0, 0.2308], ["In", "8l", 0, 0.3057, 0.3316]], "relaxed_in": "r²SCAN", "starting_structure": "a guess, made by putting other elements into a known structure and scaling its cell"}, "ground_state": {"method": "r²SCAN", "program": "dft", "energy_above_hull_meV_per_atom": 98, "magnetic_order": "none"}, "notes_on_the_results": {"notes": ["The plasma frequency is 4.67 eV along a, 3.08 along b and 2.78 along c, with a root mean square of 3.61. On their own k-mesh, these sums have 0.68 states per eV and atom at the Fermi level.", "The resistivity times λ is 9.48 × 10⁻¹⁶ Ω m² along a, 21.8 along b and 25.1 along c, with a harmonic mean of 15.7."]}, "run_times": {"this_property": ["r²SCAN single point with band energies, 11 runs (11 atoms, 225 k-points): from 10 s (bands at 77 k-points) to 43 s (bands at 1,151 k-points) on 16 vCPUs, summing to 4.9 min.", "BoltzTraP2, band interpolation and Boltzmann transport, 4 runs (11 atoms, 8 bands): from 3 s (77 irreducible k-points) to 8 s (1,151 irreducible k-points) on 4 vCPUs (AMD EPYC), summing to 18 s.", "BoltzTraP2, band interpolation and Boltzmann transport (11 atoms, 8 bands, 3,306 irreducible k-points): 40 s on 32 vCPUs (AMD EPYC).", "Together these used 1.7 vCPU-hours."]}}